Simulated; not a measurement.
{"series": "Wet etching by HF₂⁻ with NH₄⁺, with 3 further water molecules: A bond at a corner of a ten-atom cage cut from silicon and capped with H, as on a (111) face", "what_changes": "the centre's groups", "about": "These values are gathered from the members' own records, and the series may have further members that aren't given here. A pair of members is compared in the methods that have both. The methods disagree on it if two put it in opposite orders, each by more than any stated margin, and it's otherwise too close to tell if one is within that margin. Signs are counted likewise. A percentage is null where the mean size is within the margin. Agreement between methods doesn't show that they're right.", "quantities": [{"quantity": "the free-energy barrier at 25 °C, in kJ/mol, as the largest rise from the separate reactants, their complex or an intermediate", "methods_and_checks": ["Each cluster is a free molecule, whose name gives the bond that breaks after a dash, or as atoms 1 and 2 of its SMILES, and one step's rate isn't a film's etch rate. The functionals' values are def2-TZVPD single points by PySCF 2.15.1, in SMD water unless another continuum is named, on B3LYP-D4's structures, which a learned potential proposed, and with B3LYP-D4's vibrations. Any CCSD(T) is Psi4 1.11's DLPNO, with MP2's correction to the basis limit and ωB97M-V's solvation. The separate reactants are the cluster alone, and the etchant with its waters, each at 1 mol/L but for water, which is pure. Every method's barrier is along the path whose top is the lowest found by ωB97M-V, though it may start from a minimum beside that path, and every method's highest free energy is on that same path, which needn't be the lowest by the other methods. These calculations missed their check against measurements. ωB97M-V's barriers are 13 kJ/mol (17%) off on average for molecules in water, and order 49 of 53 clearly different pairs rightly, but its differences are about as far off as the measured ones are large. Against films' etch rates it's 27 kJ/mol (30%) off for Si, Ge and their compounds, and 44 (54%) too low for metals' oxides. It orders only 24 of 35 clear pairs of films rightly, and wrongly makes nitride faster than silica in dilute HF, and Ge slower than Si in H₂O₂.", "The etchant's parts start together, and the cost of bringing them together from a dilute bath is left out."], "members": [{"member": "SiH–Si at a corner of a ten-atom cage cut from silicon and capped with H, as on a (111) face", "note": "Associative. Its zero leaves out the coming together of HF₂⁻ and NH₄⁺ from a dilute bath, whose free energy is +11 kJ/mol by ωB97M-V at 1 mol/L, from three waters round each. Its record lists a doubt.", "ωB97M-V": 115.4, "PBE0-D3(BJ)": 125.2, "r²SCAN-D4": 122.1, "LC-ωPBE-D3(BJ)": 140.8, "ωB97M-V in C-PCM": 126.8}, {"member": "Si(OH)–Si at a corner of a ten-atom cage cut from silicon and capped with H, as on a (111) face", "note": "Associative. Its zero leaves out the coming together of HF₂⁻ and NH₄⁺ from a dilute bath, whose free energy is +11 kJ/mol by ωB97M-V at 1 mol/L, from three waters round each.", "ωB97M-V": 75.5, "PBE0-D3(BJ)": 76.1, "r²SCAN-D4": 72.3, "LC-ωPBE-D3(BJ)": 95.0, "ωB97M-V in C-PCM": 77.6}, {"member": "SiF–Si at a corner of a ten-atom cage cut from silicon and capped with H, as on a (111) face", "note": "Associative. Its zero leaves out the coming together of HF₂⁻ and NH₄⁺ from a dilute bath, whose free energy is +11 kJ/mol by ωB97M-V at 1 mol/L, from three waters round each.", "ωB97M-V": 84.8, "PBE0-D3(BJ)": 93.5, "r²SCAN-D4": 88.0, "LC-ωPBE-D3(BJ)": 108.0, "ωB97M-V in C-PCM": 93.9}], "agreement": {"margin": 4.0, "all methods": {"on_each_member's_sign": {"agree": 3, "disagree": 0}, "on_each_pair's_order": {"agree": 3, "disagree": 0}}, "PBE0-D3(BJ) against ωB97M-V": {"on_each_member's_sign": {"agree": 3, "disagree": 0}, "on_each_pair's_order": {"agree": 3, "disagree": 0}, "mean_difference": 6.37, "mean_absolute_difference_as_percent_of_the_mean_size": 6.9, "mean_absolute_difference_in_changes_between_members_as_percent_of_their_mean_size": 23.1}, "r²SCAN-D4 against ωB97M-V": {"on_each_member's_sign": {"agree": 3, "disagree": 0}, "on_each_pair's_order": {"agree": 3, "disagree": 0}, "mean_difference": 2.23, "mean_absolute_difference_as_percent_of_the_mean_size": 4.8, "mean_absolute_difference_in_changes_between_members_as_percent_of_their_mean_size": 24.8}, "LC-ωPBE-D3(BJ) against ωB97M-V": {"on_each_member's_sign": {"agree": 3, "disagree": 0}, "on_each_pair's_order": {"agree": 3, "disagree": 0}, "mean_difference": 22.7, "mean_absolute_difference_as_percent_of_the_mean_size": 24.7, "mean_absolute_difference_in_changes_between_members_as_percent_of_their_mean_size": 14.8}, "ωB97M-V in C-PCM against ωB97M-V": {"on_each_member's_sign": {"agree": 3, "disagree": 0}, "on_each_pair's_order": {"agree": 3, "disagree": 0}, "mean_difference": 7.53, "mean_absolute_difference_as_percent_of_the_mean_size": 8.2, "mean_absolute_difference_in_changes_between_members_as_percent_of_their_mean_size": 23.3}}}, {"quantity": "the path's highest free energy above the separate reactants at 25 °C, in kJ/mol", "methods_and_checks": ["Each cluster is a free molecule, whose name gives the bond that breaks after a dash, or as atoms 1 and 2 of its SMILES, and one step's rate isn't a film's etch rate. The functionals' values are def2-TZVPD single points by PySCF 2.15.1, in SMD water unless another continuum is named, on B3LYP-D4's structures, which a learned potential proposed, and with B3LYP-D4's vibrations. Any CCSD(T) is Psi4 1.11's DLPNO, with MP2's correction to the basis limit and ωB97M-V's solvation. The separate reactants are the cluster alone, and the etchant with its waters, each at 1 mol/L but for water, which is pure. Every method's barrier is along the path whose top is the lowest found by ωB97M-V, though it may start from a minimum beside that path, and every method's highest free energy is on that same path, which needn't be the lowest by the other methods. These calculations missed their check against measurements. ωB97M-V's barriers are 13 kJ/mol (17%) off on average for molecules in water, and order 49 of 53 clearly different pairs rightly, but its differences are about as far off as the measured ones are large. Against films' etch rates it's 27 kJ/mol (30%) off for Si, Ge and their compounds, and 44 (54%) too low for metals' oxides. It orders only 24 of 35 clear pairs of films rightly, and wrongly makes nitride faster than silica in dilute HF, and Ge slower than Si in H₂O₂.", "The etchant's parts start together, and the cost of bringing them together from a dilute bath is left out."], "members": [{"member": "SiH–Si at a corner of a ten-atom cage cut from silicon and capped with H, as on a (111) face", "ωB97M-V": 115.4, "PBE0-D3(BJ)": 125.2, "r²SCAN-D4": 122.1, "LC-ωPBE-D3(BJ)": 140.8, "ωB97M-V in C-PCM": 126.8}, {"member": "Si(OH)–Si at a corner of a ten-atom cage cut from silicon and capped with H, as on a (111) face", "ωB97M-V": 75.5, "PBE0-D3(BJ)": 76.1, "r²SCAN-D4": 72.3, "LC-ωPBE-D3(BJ)": 95.0, "ωB97M-V in C-PCM": 77.6}, {"member": "SiF–Si at a corner of a ten-atom cage cut from silicon and capped with H, as on a (111) face", "ωB97M-V": 84.8, "PBE0-D3(BJ)": 93.5, "r²SCAN-D4": 88.0, "LC-ωPBE-D3(BJ)": 108.0, "ωB97M-V in C-PCM": 93.9}], "agreement": {"margin": 4.0, "all methods": {"on_each_member's_sign": {"agree": 3, "disagree": 0}, "on_each_pair's_order": {"agree": 3, "disagree": 0}}, "PBE0-D3(BJ) against ωB97M-V": {"on_each_member's_sign": {"agree": 3, "disagree": 0}, "on_each_pair's_order": {"agree": 3, "disagree": 0}, "mean_difference": 6.37, "mean_absolute_difference_as_percent_of_the_mean_size": 6.9, "mean_absolute_difference_in_changes_between_members_as_percent_of_their_mean_size": 23.1}, "r²SCAN-D4 against ωB97M-V": {"on_each_member's_sign": {"agree": 3, "disagree": 0}, "on_each_pair's_order": {"agree": 3, "disagree": 0}, "mean_difference": 2.23, "mean_absolute_difference_as_percent_of_the_mean_size": 4.8, "mean_absolute_difference_in_changes_between_members_as_percent_of_their_mean_size": 24.8}, "LC-ωPBE-D3(BJ) against ωB97M-V": {"on_each_member's_sign": {"agree": 3, "disagree": 0}, "on_each_pair's_order": {"agree": 3, "disagree": 0}, "mean_difference": 22.7, "mean_absolute_difference_as_percent_of_the_mean_size": 24.7, "mean_absolute_difference_in_changes_between_members_as_percent_of_their_mean_size": 14.8}, "ωB97M-V in C-PCM against ωB97M-V": {"on_each_member's_sign": {"agree": 3, "disagree": 0}, "on_each_pair's_order": {"agree": 3, "disagree": 0}, "mean_difference": 7.53, "mean_absolute_difference_as_percent_of_the_mean_size": 8.2, "mean_absolute_difference_in_changes_between_members_as_percent_of_their_mean_size": 23.3}}}]}